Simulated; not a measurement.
{"material": "Fd-3m LaPt₂(110) on Cmce P(010)", "family": "metals on semiconductors and insulators", "design": {"substrate": "P", "film": "LaPt2", "fit": 1}, "method": "One abrupt interface between two stoichiometric slabs in vacuum, at 0 K, with the film strained to the substrate. Indices are on the axes of each space group's standard setting. Each crystal was relaxed beforehand in r²SCAN+rVV10 in VASP. The learned potential PET-MAD ranked its faces and endings, and with D3 chose the arrangement, and but for magnetic metals and some other magnets set the film's thinning and inner displacements and each slab's far face, which DFT holds as they are. r²SCAN+rVV10 in our DFT code (PAW, 480 eV, dipole correction) relaxed up to 6 Å on each side of the interface, and the same atoms of each slab alone, for up to three pairs of endings. The values are those of the pair with the highest work of separation less the cost of its two cuts, which is the potential's less what the bare slabs gain in DFT. Band edges are those of the unstrained bulk crystals in HSE06, plus any spin–orbit shift from r²SCAN in VASP, lined up by the atoms' potentials in each slab's middle, and followed to the interface along any field there.", "check_against_measurements": {"summary": "The barriers were compared with published measurements on 249 pairs, whatever face was measured and with a pair's two barriers related by its measured gap, and were 0.45 eV off for electrons and 0.53 for holes (root mean square), with the largest misses on wide gaps. Their differences between two substrates under one metal beat predicting none, though for electrons only narrowly without the gaps of over 5 eV, but those between two metals on one substrate didn't: they were 0.44 eV off against 0.38, though 70% of those measured at 0.2 eV or more had the right sign. The works were compared with those of 62 pairs, mostly from liquid drops on ceramics or glass and then raised by 28% (the median by which the solid metals' calculated surface energies exceed their liquids' measured surface tensions), and were 0.76 J/m² too high on average, most of all on nitrides, SiC and diamond, and their differences were worse than predicting none (1.04 against 0.54 J/m²). The dipole is unchecked. Where two metals' barriers were calculated to differ by 0.65 eV or more, the measured difference was typically a third of that, so a ranking of metals is the calculation's, and may not hold in real contacts. The 25 electron barriers that were calculated at 0.6 eV or less, with 1.5 eV or more for holes, were 0.5 eV too low on average. About a fifth of the library was added after this comparison: most of its magnets, ordered alloys and semimetals, every crystal of over 24 atoms, and those with Pr, Nd or a noble gas. Eleven electron barriers with those metals, seven of them Cr's, were then 0.77 eV off, or 0.43 without Cr on BN, which was 2.2 eV too low. Three more were stopped unfinished.", "properties": {"electron barrier": {"bar": "missed, with an error in a change of substrate of 0.63 eV, against a bar of 0.40 and 1.31 for predicting no change", "least_change_taken_as_resolved": "0.65 eV"}, "hole barrier": {"bar": "missed, with an error in a change of substrate of 0.80 eV, against a bar of 0.40 and 1.71 for predicting no change", "least_change_taken_as_resolved": "0.8 eV"}}, "failed": {"a barrier's change between two metals on one substrate": "an error of 0.44 eV, against a bar of 0.40 and 0.38 for predicting no change", "work of separation": "an error in a change of 1.04 J/m², against a bar of 0.45 and 0.54 for predicting no change"}}, "known_limit": "Against measurements of liquid metals on crystals with a gap, this method's works of separation did worse than predicting no change. They are those of ideal, clean faces, and can be many times the measured ones, above all on diamond, SiC and nitrides. Our DFT code often warns that a k-mesh, which is shifted off Γ, lacks the crystal's symmetry. For 107 bulk crystals with that warning, the HSE06 gaps were within 0.1 eV of VASP's. Its effect on the slabs is untested.", "warnings": ["Nothing tests how far the two crystals would react in time, or whether this interface could be grown. Other faces, endings or oxygen contents can give very different values."], "caution": "Some of these results are doubtful; see the notes after them.", "substrate": {"formula": "P", "space_group": "Cmce", "lattice_lengths_A": [3.287, 10.659, 4.484], "face": "(010)", "cells_in_the_ending": 1, "outer_planes_before_relaxing": "P₂, P₂ at 2.1 Å", "hse06_gap_eV": 0.39, "r2scan_rvv10_gap_without_spin_orbit_coupling_eV": 0.01, "spin_orbit_coupling_included": false, "bare_ionisation_energy_eV": 4.66, "bare_electron_affinity_eV": 4.27}, "film": {"formula": "LaPt2", "space_group": "Fd-3m", "lattice_lengths_A": [7.801, 7.801, 7.801], "face": "(110)", "cells_in_the_ending": 1, "outer_planes_before_relaxing": "Pt₂, La₂Pt₂ at 1.4 Å, Pt₂ at 2.8 Å", "on_the_relaxed_bare_face": "each element's outermost atom lies at a depth of 0.0 Å for La and 0.2 Å for Pt", "note": "The lattice lengths are the unstrained crystal's, and the bare levels the strained film's.", "bare_work_function_eV": 3.48}, "fit": "1 cell of LaPt₂(110) on 3 of P(010), with [1-10] along [10-1], in 44.2 Å² and 90 atoms; the film is strained by +3.2% and −0.4% in the plane and −1.0% along its normal", "values": {"electron_barrier_eV": 0.06, "hole_barrier_eV": 0.34, "work_of_separation_J_per_m2": 1.97, "shortest_distance_across_A": 2.26, "interface_dipole_eV": -0.84}, "standard_errors": {"electron_barrier_eV": 0.2, "hole_barrier_eV": 0.2, "interface_dipole_eV": 0.2}, "definitions": {"electron_barrier_eV": "The substrate's conduction edge less the Fermi level.", "hole_barrier_eV": "The Fermi level less the substrate's valence edge.", "work_of_separation_J_per_m2": "The energy to part the interface into two relaxed slabs, with the film still strained.", "shortest_distance_across_A": "The shortest distance between an atom of the substrate and one of the film.", "interface_dipole_eV": "How far joining raises the film's levels against the substrate's, from where a common vacuum level puts them.", "standard_errors": "Rough allowances for tied endings, a field in a slab, charge in r²SCAN's bands or a semimetal's gap on the k-mesh. They aren't statistical, and leave out the method's own error."}, "search": ["the learned potential PET-MAD, with D3's dispersion, relaxed 30 placings of 3 pairs of endings, and has a work of separation of 2.11 J/m² for this one", "P ends, before relaxing and in one cell of its face, in P₂, P₂ at 2.1 Å", "LaPt₂ ends, before relaxing and in one cell of its face, in Pt₂, La₂Pt₂ at 1.4 Å, Pt₂ at 2.8 Å"], "other_endings": ["in the same DFT with LaPt₂ ending in La₂Pt₂, Pt₂ at 1.4 Å, La₂Pt₂ at 2.8 Å, which ranks 0.46 J/m² behind: electron barrier 0.28 eV, hole barrier 0.12 eV, dipole −1.70 eV and work of separation 1.50 J/m², with a bare work function of 2.84 eV for LaPt₂ and Pt–P nearest across (its joined cell's furthest atom, of P, moved 0.46 Å; less sure, for charge in r²SCAN's own bands)", "in the same DFT with LaPt₂ ending in Pt, La₂Pt₂ at 1.4 Å, Pt₂ at 2.8 Å (the cut goes through a plane of Pt₂, and leaves it partly filled, with Pt), which ranks 0.46 J/m² behind: electron barrier 0.19 eV, hole barrier 0.20 eV, dipole −0.71 eV and work of separation 1.45 J/m², with a bare work function of 3.75 eV for LaPt₂ and Pt–P nearest across (its joined cell's furthest atom, of Pt, moved 0.70 Å; less sure, for charge in r²SCAN's own bands)"], "bonding": "shortest distance across 2.26 Å (Pt–P, the film's atom first); contacts within 1.17 times their covalent radii and 0.7 Å of both atoms' shortest: Pt–P 9.0 per nm² at 2.26–2.34 Å, La–P 4.5 per nm² at 2.99–3.56 Å", "structure": {"cell_A": [[3.287, 4.484, 0.0], [-6.574, 4.484, 0.0], [0.0, 0.0, 50.4]], "symbols": "P P P P P P P P P P P P P P P P P P P P P P P P P P P P P P P P P P P P P P P P P P P P P P P P P P P P P P P P P P P P La La Pt Pt Pt Pt La La Pt Pt Pt Pt La La Pt Pt Pt Pt La La Pt Pt Pt Pt La La Pt Pt Pt Pt", "substrate_atoms": 60, "positions_from_the_learned_potential_A": [[-1.65, 6.38, 6.57], [-3.3, 4.92, 6.56], [-1.65, 7.16, 8.66], [-3.3, 8.62, 8.65], [-3.29, 6.34, 11.87], [-1.64, 4.87, 11.87], [-3.29, 7.11, 13.99], [-4.93, 4.1, 13.99], [-1.64, 6.34, 17.2], [-3.29, 4.87, 17.2], [-1.64, 7.11, 19.32], [-3.29, 8.58, 19.32], [-3.29, 6.34, 22.53], [-1.64, 4.87, 22.53], [-3.29, 7.11, 24.65], [-4.93, 4.1, 24.65], [-1.6, 6.47, 27.87], [-3.26, 5.01, 27.82], [-1.61, 7.23, 30.01], [-3.26, 8.7, 29.78], [-4.94, 6.38, 6.57], [-0.01, 0.44, 6.56], [1.64, 2.67, 8.66], [-0.01, 4.14, 8.65], [-0.0, 1.85, 11.87], [-4.93, 4.87, 11.87], [0.0, 2.63, 13.99], [1.64, 4.1, 13.99], [-4.93, 6.34, 17.2], [-0.0, 0.39, 17.2], [1.64, 2.63, 19.32], [0.0, 4.1, 19.32], [-0.0, 1.85, 22.53], [-4.93, 4.87, 22.53], [0.0, 2.63, 24.65], [1.64, 4.1, 24.65], [-4.9, 6.48, 27.78], [-0.01, 0.58, 27.72], [1.71, 2.73, 29.89], [0.06, 4.23, 29.95], [-1.65, 1.89, 6.57], [-0.01, 4.92, 6.56], [-1.65, 2.67, 8.66], [-3.3, 4.14, 8.65], [-0.0, 6.34, 11.87], [1.64, 4.87, 11.87], [-3.29, 2.63, 13.99], [-1.64, 4.1, 13.99], [-1.64, 1.85, 17.2], [-0.0, 4.87, 17.2], [-1.64, 2.63, 19.32], [-3.29, 4.1, 19.32], [-0.0, 6.34, 22.53], [1.64, 4.87, 22.53], [-3.29, 2.63, 24.65], [-1.64, 4.1, 24.65], [-1.64, 2.07, 27.91], [0.06, 5.04, 27.82], [-1.72, 2.79, 30.08], [-3.35, 4.31, 29.95], [-3.3, 8.5, 43.82], [-0.3, 3.17, 43.84], [-1.79, 5.83, 43.35], [-3.43, 3.58, 43.37], [-4.48, 5.97, 42.73], [0.89, 5.67, 42.72], [-1.78, 4.1, 40.95], [-1.79, 7.55, 40.95], [-0.15, 1.34, 41.14], [1.5, 3.58, 41.1], [0.71, 5.81, 39.73], [-4.29, 5.83, 39.73], [-3.45, 8.61, 38.36], [-0.12, 3.03, 38.36], [-1.79, 5.82, 38.36], [-3.43, 3.58, 38.35], [-4.26, 5.82, 37.0], [0.67, 5.81, 37.0], [-1.8, 4.12, 35.68], [-1.79, 7.54, 35.67], [-0.14, 1.33, 35.64], [1.5, 3.58, 35.65], [0.78, 5.76, 34.24], [-4.34, 5.88, 34.25], [-3.29, 8.52, 32.76], [-0.22, 3.01, 32.86], [-1.79, 5.77, 33.2], [-3.46, 3.56, 33.12], [-4.19, 5.82, 31.55], [0.52, 5.77, 31.55]], "relaxed_positions_A": [[-1.65, 6.38, 6.57], [-3.3, 4.92, 6.56], [-1.65, 7.16, 8.66], [-3.3, 8.62, 8.65], [-3.29, 6.34, 11.87], [-1.64, 4.87, 11.87], [-3.29, 7.11, 13.99], [-4.93, 4.1, 13.99], [-1.64, 6.34, 17.2], [-3.29, 4.87, 17.2], [-1.64, 7.11, 19.32], [-3.29, 8.58, 19.32], [-3.29, 6.34, 22.53], [-1.64, 4.87, 22.53], [-3.29, 7.11, 24.65], [-4.93, 4.1, 24.65], [-1.62, 6.45, 27.9], [-3.28, 4.97, 27.82], [-1.59, 7.17, 30.04], [-3.24, 8.68, 29.83], [-4.94, 6.38, 6.57], [-0.01, 0.44, 6.56], [1.64, 2.67, 8.66], [-0.01, 4.14, 8.65], [0.0, 1.85, 11.87], [-4.93, 4.87, 11.87], [0.0, 2.63, 13.99], [1.64, 4.1, 13.99], [-4.93, 6.34, 17.2], [0.0, 0.39, 17.2], [1.64, 2.63, 19.32], [0.0, 4.1, 19.32], [0.0, 1.85, 22.53], [-4.93, 4.87, 22.53], [0.0, 2.63, 24.65], [1.64, 4.1, 24.65], [-4.89, 6.47, 27.79], [-0.01, 0.56, 27.79], [1.72, 2.71, 29.91], [0.08, 4.24, 29.96], [-1.65, 1.89, 6.57], [-0.01, 4.92, 6.56], [-1.65, 2.67, 8.66], [-3.3, 4.14, 8.65], [0.0, 6.34, 11.87], [1.64, 4.87, 11.87], [-3.29, 2.63, 13.99], [-1.64, 4.1, 13.99], [-1.64, 1.85, 17.2], [0.0, 4.87, 17.2], [-1.64, 2.63, 19.32], [-3.29, 4.1, 19.32], [0.0, 6.34, 22.53], [1.64, 4.87, 22.53], [-3.29, 2.63, 24.65], [-1.64, 4.1, 24.65], [-1.65, 2.06, 27.9], [0.06, 5.01, 27.83], [-1.72, 2.76, 30.08], [-3.35, 4.3, 29.96], [-3.3, 8.52, 43.82], [-0.3, 3.18, 43.84], [-1.8, 5.84, 43.35], [-3.43, 3.6, 43.37], [-4.48, 5.99, 42.73], [0.88, 5.68, 42.72], [-1.79, 4.11, 40.95], [-1.79, 7.56, 40.95], [-0.15, 1.35, 41.14], [1.49, 3.59, 41.1], [0.7, 5.82, 39.73], [-4.29, 5.84, 39.73], [-3.46, 8.62, 38.36], [-0.13, 3.04, 38.36], [-1.8, 5.83, 38.36], [-3.43, 3.59, 38.35], [-4.27, 5.84, 37.0], [0.67, 5.83, 37.0], [-1.81, 4.15, 35.7], [-1.8, 7.56, 35.67], [-0.15, 1.36, 35.67], [1.5, 3.59, 35.67], [0.78, 5.77, 34.25], [-4.35, 5.89, 34.26], [-3.32, 8.56, 32.82], [-0.22, 3.03, 32.95], [-1.8, 5.83, 33.19], [-3.44, 3.58, 33.12], [-4.19, 5.8, 31.55], [0.51, 5.79, 31.55]], "largest_force_eV_per_A": 0.021}, "notes_on_the_results": {"warnings": ["r²SCAN all but closes P's gap, so its edges are less sure.", "The Fermi level has reached r²SCAN's own conduction band, whose carriers hold it back, so the barriers are less sure. The edges are read just behind the relaxed atoms.", "Alone, the slab of LaPt₂ has rearranged, moving an atom of La by 1.6 Å. Its bare levels are that slab's, and the work is measured against it."]}, "run_times": ["structure search with the learned potential PET-MAD and D3 (90 atoms): 255 s on 16 vCPUs (AMD EPYC).", "r²SCAN+rVV10 potentials and edges of a bulk crystal in our DFT code (4 atoms): 6 s on 16 vCPUs (AMD EPYC).", "HSE06 band edges of a bulk crystal in our DFT code (4 atoms): 7 s on 16 vCPUs (AMD EPYC).", "r²SCAN+rVV10 relaxation of a slab in our DFT code, 7 runs (30 to 90 atoms): 38 to 419 s each on 16 vCPUs (AMD EPYC).", "r²SCAN+rVV10 single point of a slab in our DFT code, 7 runs (30 to 90 atoms): 29 to 153 s each on 16 vCPUs (AMD EPYC)."]}